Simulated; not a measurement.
{"material": "Pm-3n V₃Si(100) on R-3 TiNb₃O₆(11-20)", "family": "metals on semiconductors and insulators", "design": {"substrate": "TiNb3O6", "film": "V3Si", "fit": 1}, "method": "One abrupt interface between two stoichiometric slabs in vacuum, at 0 K, with the film strained to the substrate. Indices are on the axes of each space group's standard setting. Each crystal was relaxed beforehand in r²SCAN+rVV10 in VASP. The learned potential PET-MAD ranked its faces and endings, and with D3 chose the arrangement, and but for magnetic metals and some other magnets set the film's thinning and inner displacements and each slab's far face, which DFT holds as they are. r²SCAN+rVV10 in our DFT code (PAW, 480 eV, dipole correction) relaxed up to 6 Å on each side of the interface, and the same atoms of each slab alone, for up to three pairs of endings. The values are those of the pair with the highest work of separation less the cost of its two cuts, which is the potential's less what the bare slabs gain in DFT. Band edges are those of the unstrained bulk crystals in HSE06, plus any spin–orbit shift from r²SCAN in VASP, lined up by the atoms' potentials in each slab's middle, and followed to the interface along any field there.", "check_against_measurements": {"summary": "The barriers were compared with published measurements on 249 pairs, whatever face was measured and with a pair's two barriers related by its measured gap, and were 0.45 eV off for electrons and 0.53 for holes (root mean square), with the largest misses on wide gaps. Their differences between two substrates under one metal beat predicting none, though for electrons only narrowly without the gaps of over 5 eV, but those between two metals on one substrate didn't: they were 0.44 eV off against 0.38, though 70% of those measured at 0.2 eV or more had the right sign. The works were compared with those of 62 pairs, mostly from liquid drops on ceramics or glass and then raised by 28% (the median by which the solid metals' calculated surface energies exceed their liquids' measured surface tensions), and were 0.76 J/m² too high on average, most of all on nitrides, SiC and diamond, and their differences were worse than predicting none (1.04 against 0.54 J/m²). The dipole is unchecked. Where two metals' barriers were calculated to differ by 0.65 eV or more, the measured difference was typically a third of that, so a ranking of metals is the calculation's, and may not hold in real contacts. The 25 electron barriers that were calculated at 0.6 eV or less, with 1.5 eV or more for holes, were 0.5 eV too low on average. About a fifth of the library was added after this comparison: most of its magnets, ordered alloys and semimetals, every crystal of over 24 atoms, and those with Pr, Nd or a noble gas. Eleven electron barriers with those metals, seven of them Cr's, were then 0.77 eV off, or 0.43 without Cr on BN, which was 2.2 eV too low. Three more were stopped unfinished.", "properties": {"electron barrier": {"bar": "missed, with an error in a change of substrate of 0.63 eV, against a bar of 0.40 and 1.31 for predicting no change", "least_change_taken_as_resolved": "0.65 eV"}, "hole barrier": {"bar": "missed, with an error in a change of substrate of 0.80 eV, against a bar of 0.40 and 1.71 for predicting no change", "least_change_taken_as_resolved": "0.8 eV"}}, "failed": {"a barrier's change between two metals on one substrate": "an error of 0.44 eV, against a bar of 0.40 and 0.38 for predicting no change", "work of separation": "an error in a change of 1.04 J/m², against a bar of 0.45 and 0.54 for predicting no change"}}, "known_limit": "Against measurements of liquid metals on crystals with a gap, this method's works of separation did worse than predicting no change. They are those of ideal, clean faces, and can be many times the measured ones, above all on diamond, SiC and nitrides.", "warnings": ["V₃Si is taken to have no magnetic order, and so has no spin here, whether or not r²SCAN would give it a moment.", "Nothing tests how far the two crystals would react in time, or whether this interface could be grown. Other faces, endings or oxygen contents can give very different values."], "caution": "Some of these results are doubtful; see the notes after them.", "substrate": {"formula": "TiNb3O6", "space_group": "R-3", "lattice_lengths_A": [7.904, 7.904, 14.392], "face": "(11-20)", "cells_in_the_ending": 1, "outer_planes_before_relaxing": "O, O at 0.3 Å, NbO at 1.1 Å, Nb₂O at 1.9 Å (the cut goes through a plane of NbO₃, and leaves it partly filled, with O)", "on_the_relaxed_bare_face": "each element's outermost atom lies at a depth of 0.0 Å for O, 0.9 Å for Nb and 2.7 Å for Ti", "hse06_gap_eV": 1.35, "r2scan_rvv10_gap_without_spin_orbit_coupling_eV": 0.72, "spin_orbit_coupling_included": true, "bare_ionisation_energy_eV": 5.55, "bare_electron_affinity_eV": 4.2}, "film": {"formula": "V3Si", "space_group": "Pm-3n", "lattice_lengths_A": [4.673, 4.673, 4.673], "face": "(100)", "cells_in_the_ending": 1, "outer_planes_before_relaxing": "V, V₂Si at 1.2 Å, V at 2.3 Å", "on_the_relaxed_bare_face": "each element's outermost atom lies at a depth of 0.0 Å for V and 1.1 Å for Si", "note": "The lattice lengths are the unstrained crystal's, and the bare levels the strained film's.", "bare_work_function_eV": 3.74}, "fit": "3 cells of V₃Si(100) on 1 of TiNb₃O₆(11-20), with [011] along [1-10-1], in 65.7 Å² and 180 atoms; the film is strained by +2.6% and −2.4% in the plane and +0.1% along its normal", "values": {"electron_barrier_eV": 0.47, "hole_barrier_eV": 0.88, "work_of_separation_J_per_m2": 1.69, "shortest_distance_across_A": 1.92, "interface_dipole_eV": -0.93}, "standard_errors": {}, "definitions": {"electron_barrier_eV": "The substrate's conduction edge less the Fermi level.", "hole_barrier_eV": "The Fermi level less the substrate's valence edge.", "work_of_separation_J_per_m2": "The energy to part the interface into two relaxed slabs, with the film still strained.", "shortest_distance_across_A": "The shortest distance between an atom of the substrate and one of the film.", "interface_dipole_eV": "How far joining raises the film's levels against the substrate's, from where a common vacuum level puts them."}, "search": ["the learned potential PET-MAD, with D3's dispersion, relaxed 32 placings of 2 pairs of endings, and has a work of separation of 1.86 J/m² for this one", "TiNb₃O₆ ends, before relaxing and in one cell of its face, in O, O at 0.3 Å, NbO at 1.1 Å, Nb₂O at 1.9 Å (the cut goes through a plane of NbO₃, and leaves it partly filled, with O)", "V₃Si ends, before relaxing and in one cell of its face, in V, V₂Si at 1.2 Å, V at 2.3 Å"], "other_endings": ["in the same DFT with V₃Si ending in V₂Si, V at 1.2 Å, V₂Si at 2.3 Å, which ranks 0.26 J/m² behind: electron barrier 0.40 eV, hole barrier 0.94 eV, dipole −0.24 eV and work of separation 1.30 J/m², with a bare work function of 4.36 eV for V₃Si and V–O nearest across (its joined cell's furthest atom, of O, moved 0.60 Å; less sure, for charge in r²SCAN's own bands)"], "bonding": "shortest distance across 1.92 Å (V–O, the film's atom first); contacts within 1.17 times their covalent radii and 0.7 Å of both atoms' shortest: V–O 15.2 per nm² at 1.92–2.20 Å, V–Nb 3.0 per nm² at 2.52 Å, Si–Nb 1.5 per nm² at 2.54 Å", "structure": {"cell_A": [[6.621, 0.0, 0.0], [-2.814, 9.919, 0.0], [0.0, 0.0, 50.4]], "symbols": "O O Nb O Nb O Nb O O Ti Ti O O Nb O Nb O O O Nb Nb O O O Nb O Nb O O Ti Ti O O Nb O Nb O O O Nb Nb O O O Nb O Nb O O Ti Ti O O Nb O Nb O O O Nb Nb O O O Nb O Nb O O Ti Ti O O Nb O Nb O O O Nb Nb O O O Nb O Nb O O Ti Ti O O Nb O Nb O O O Nb Nb O O O Nb O Nb O O Ti Ti O O Nb O Nb O Nb O O V V Si V V V Si V V V Si V V V Si V V V Si V V V Si V V V Si V V V Si V V V Si V V V Si V V V Si V V V Si V V V Si V V V Si V V V Si V", "substrate_atoms": 120, "positions_from_the_learned_potential_A": [[2.51, 0.91, 7.44], [1.62, 8.69, 7.71], [-0.18, 9.09, 8.32], [5.28, 1.69, 8.61], [3.21, 1.74, 9.03], [-2.18, 9.15, 9.08], [2.32, 9.61, 9.24], [-0.49, 7.22, 9.4], [1.32, 2.23, 9.7], [4.43, 7.4, 10.24], [-0.49, 2.44, 10.16], [2.55, 7.8, 10.28], [4.14, 2.78, 10.66], [1.52, 0.35, 10.67], [6.0, 0.8, 11.05], [0.63, 8.17, 10.91], [4.38, 5.82, 11.23], [-1.42, 8.4, 11.63], [-0.23, 3.73, 11.54], [3.98, 0.87, 11.65], [4.49, 4.09, 12.34], [2.09, 1.29, 12.39], [0.54, 6.53, 12.45], [1.3, 9.05, 12.72], [-1.51, 6.7, 13.06], [2.55, 4.13, 13.04], [0.43, 4.65, 13.27], [4.38, 2.22, 13.38], [3.19, 7.09, 13.63], [2.36, 2.25, 13.98], [1.44, 7.67, 13.98], [0.61, 2.82, 14.33], [-0.58, 7.71, 14.57], [3.38, 5.27, 14.66], [1.25, 5.79, 14.91], [5.33, 3.22, 14.92], [2.5, 0.84, 15.21], [3.27, 3.38, 15.51], [1.72, 8.64, 15.56], [-0.7, 5.84, 15.61], [-0.21, 9.04, 16.29], [3.99, 6.24, 16.35], [5.25, 1.58, 16.4], [-0.6, 4.12, 16.7], [3.2, 1.74, 16.98], [-2.16, 9.09, 17.0], [2.33, 9.61, 17.24], [-0.33, 7.17, 17.33], [1.29, 2.13, 17.58], [4.27, 7.21, 17.93], [-0.46, 2.71, 17.93], [2.52, 7.78, 18.28], [4.14, 2.75, 18.53], [1.47, 0.31, 18.62], [5.96, 0.83, 18.86], [0.61, 8.18, 18.87], [4.4, 5.8, 19.16], [-1.44, 8.34, 19.46], [-0.18, 3.68, 19.51], [4.02, 0.88, 19.56], [4.51, 4.08, 20.25], [2.08, 1.28, 20.3], [0.53, 6.54, 20.35], [1.31, 9.08, 20.65], [-1.52, 6.7, 20.93], [2.56, 4.13, 20.95], [0.43, 4.65, 21.19], [4.39, 2.21, 21.28], [3.19, 7.09, 21.53], [2.36, 2.25, 21.88], [1.44, 7.67, 21.88], [0.61, 2.82, 22.23], [-0.58, 7.71, 22.48], [3.38, 5.27, 22.57], [1.25, 5.79, 22.81], [5.33, 3.22, 22.83], [2.5, 0.84, 23.11], [3.27, 3.38, 23.41], [1.72, 8.64, 23.46], [-0.7, 5.84, 23.51], [-0.21, 9.04, 24.2], [3.99, 6.24, 24.25], [5.25, 1.58, 24.3], [-0.6, 4.12, 24.6], [3.2, 1.74, 24.89], [-2.16, 9.09, 24.9], [2.33, 9.61, 25.14], [-0.33, 7.17, 25.23], [1.29, 2.13, 25.48], [4.27, 7.21, 25.83], [-0.46, 2.71, 25.83], [2.54, 7.79, 26.17], [4.14, 2.76, 26.43], [1.47, 0.31, 26.53], [5.97, 0.82, 26.76], [0.61, 8.18, 26.74], [4.43, 5.8, 27.08], [-1.43, 8.34, 27.35], [-0.21, 3.58, 27.49], [4.02, 0.89, 27.46], [4.52, 4.08, 28.18], [2.08, 1.22, 28.28], [0.61, 6.41, 28.14], [1.4, 9.11, 28.52], [-1.45, 6.72, 28.82], [2.55, 4.1, 28.91], [0.36, 4.57, 29.18], [4.41, 2.18, 29.17], [3.3, 7.22, 29.41], [2.4, 2.35, 29.74], [1.47, 7.53, 29.46], [0.57, 2.81, 30.45], [-0.36, 7.84, 30.24], [3.43, 5.37, 30.46], [1.39, 5.66, 30.62], [5.05, 3.0, 30.97], [3.14, 1.8, 31.4], [-0.34, 6.23, 31.4], [3.13, 6.85, 32.28], [-0.64, 4.19, 32.4], [3.55, 1.25, 42.91], [5.32, 2.94, 42.91], [6.01, 0.44, 42.96], [1.45, 8.71, 41.99], [5.21, 1.28, 40.68], [-2.63, 9.51, 40.68], [2.7, 0.44, 40.68], [1.46, 8.7, 39.53], [3.56, 1.26, 38.38], [5.32, 2.93, 38.38], [6.01, 0.44, 38.38], [1.44, 8.72, 37.23], [5.26, 1.24, 35.99], [-2.64, 9.58, 35.99], [2.71, 0.45, 36.02], [1.49, 8.75, 34.73], [3.55, 1.28, 33.28], [5.28, 2.91, 33.83], [6.06, 0.46, 33.55], [1.6, 8.42, 32.59], [3.88, 7.86, 42.91], [-0.97, 9.55, 42.91], [-0.28, 7.05, 42.96], [4.6, 5.4, 41.99], [-1.08, 7.89, 40.68], [0.52, 6.21, 40.68], [3.03, 7.05, 40.68], [4.6, 5.4, 39.53], [3.89, 7.87, 38.38], [-0.98, 9.54, 38.38], [-0.28, 7.05, 38.38], [4.59, 5.4, 37.25], [-1.09, 7.93, 36.09], [0.52, 6.22, 36.11], [3.01, 7.09, 36.09], [4.59, 5.39, 35.02], [3.92, 7.87, 33.8], [-0.92, 9.57, 33.74], [-0.3, 7.08, 33.88], [4.39, 5.33, 32.79], [0.4, 4.55, 42.91], [2.18, 6.24, 42.91], [2.86, 3.75, 42.96], [1.12, 2.09, 41.99], [2.06, 4.59, 40.68], [3.66, 2.9, 40.68], [-0.45, 3.74, 40.68], [1.12, 2.09, 39.53], [0.41, 4.56, 38.38], [2.17, 6.23, 38.38], [2.86, 3.74, 38.38], [1.15, 2.07, 37.22], [2.07, 4.57, 36.1], [3.67, 2.86, 36.08], [-0.43, 3.7, 36.11], [1.13, 2.08, 34.72], [0.41, 4.58, 33.93], [2.09, 6.21, 33.87], [2.82, 3.73, 33.82], [1.32, 2.06, 32.36]], "relaxed_positions_A": [[2.51, 0.91, 7.44], [1.62, 8.69, 7.71], [-0.18, 9.09, 8.32], [5.28, 1.69, 8.61], [3.21, 1.74, 9.03], [-2.18, 9.15, 9.08], [2.32, 9.61, 9.24], [-0.49, 7.22, 9.4], [1.32, 2.23, 9.7], [4.43, 7.4, 10.24], [-0.49, 2.44, 10.16], [2.55, 7.8, 10.28], [4.14, 2.78, 10.66], [1.52, 0.35, 10.67], [6.0, 0.8, 11.05], [0.63, 8.17, 10.91], [4.38, 5.82, 11.23], [-1.42, 8.4, 11.63], [-0.23, 3.73, 11.54], [3.98, 0.87, 11.65], [4.49, 4.09, 12.34], [2.09, 1.29, 12.39], [0.54, 6.53, 12.45], [1.3, 9.05, 12.72], [-1.51, 6.7, 13.06], [2.55, 4.13, 13.04], [0.43, 4.65, 13.27], [4.38, 2.22, 13.38], [3.19, 7.09, 13.63], [2.36, 2.25, 13.98], [1.44, 7.67, 13.98], [0.61, 2.82, 14.33], [-0.58, 7.71, 14.57], [3.38, 5.27, 14.66], [1.25, 5.79, 14.91], [5.33, 3.22, 14.92], [2.5, 0.84, 15.21], [3.27, 3.38, 15.51], [1.72, 8.64, 15.56], [-0.7, 5.84, 15.61], [-0.21, 9.04, 16.29], [3.99, 6.24, 16.35], [5.25, 1.58, 16.4], [-0.6, 4.12, 16.7], [3.2, 1.74, 16.98], [-2.16, 9.09, 17.0], [2.33, 9.61, 17.24], [-0.33, 7.17, 17.33], [1.29, 2.13, 17.58], [4.27, 7.21, 17.93], [-0.46, 2.71, 17.93], [2.52, 7.78, 18.28], [4.14, 2.75, 18.53], [1.47, 0.31, 18.62], [5.96, 0.83, 18.86], [0.61, 8.18, 18.87], [4.4, 5.8, 19.16], [-1.44, 8.34, 19.46], [-0.18, 3.68, 19.51], [4.02, 0.88, 19.56], [4.51, 4.08, 20.25], [2.08, 1.28, 20.3], [0.53, 6.54, 20.35], [1.31, 9.08, 20.65], [-1.52, 6.7, 20.93], [2.56, 4.13, 20.95], [0.43, 4.65, 21.19], [4.39, 2.21, 21.28], [3.19, 7.09, 21.53], [2.36, 2.25, 21.88], [1.44, 7.67, 21.88], [0.61, 2.82, 22.23], [-0.58, 7.71, 22.48], [3.38, 5.27, 22.57], [1.25, 5.79, 22.81], [5.33, 3.22, 22.83], [2.5, 0.84, 23.11], [3.27, 3.38, 23.41], [1.72, 8.64, 23.46], [-0.7, 5.84, 23.51], [-0.21, 9.04, 24.2], [3.99, 6.24, 24.25], [5.25, 1.58, 24.3], [-0.6, 4.12, 24.6], [3.2, 1.74, 24.89], [-2.16, 9.09, 24.9], [2.33, 9.61, 25.14], [-0.33, 7.17, 25.23], [1.29, 2.13, 25.48], [4.27, 7.21, 25.83], [-0.46, 2.71, 25.83], [2.52, 7.78, 26.17], [4.14, 2.77, 26.43], [1.47, 0.32, 26.53], [5.97, 0.83, 26.75], [0.61, 8.18, 26.76], [4.43, 5.77, 27.06], [-1.44, 8.33, 27.33], [-0.17, 3.62, 27.47], [4.02, 0.88, 27.47], [4.53, 4.06, 28.18], [2.09, 1.23, 28.27], [0.58, 6.43, 28.17], [1.37, 9.12, 28.5], [-1.5, 6.75, 28.81], [2.53, 4.11, 28.89], [0.34, 4.57, 29.16], [4.43, 2.19, 29.19], [3.26, 7.25, 29.36], [2.4, 2.38, 29.74], [1.45, 7.56, 29.54], [0.56, 2.82, 30.42], [-0.51, 7.94, 30.08], [3.41, 5.39, 30.43], [1.35, 5.65, 30.59], [5.05, 2.98, 31.03], [3.15, 1.83, 31.44], [-0.23, 6.53, 31.45], [3.23, 6.96, 32.25], [-0.56, 4.29, 32.29], [3.68, 1.33, 42.92], [5.45, 3.02, 42.92], [6.14, 0.52, 42.97], [1.58, 8.79, 42.0], [5.34, 1.36, 40.68], [-2.5, 9.6, 40.69], [2.83, 0.52, 40.69], [1.59, 8.79, 39.54], [3.69, 1.34, 38.39], [5.44, 3.01, 38.39], [6.14, 0.52, 38.39], [1.57, 8.79, 37.24], [5.37, 1.34, 36.0], [-2.51, 9.64, 35.97], [2.84, 0.53, 36.02], [1.62, 8.82, 34.7], [3.66, 1.35, 33.3], [5.4, 2.98, 33.83], [6.17, 0.53, 33.58], [1.78, 8.4, 32.5], [4.01, 7.94, 42.92], [-0.84, 9.63, 42.92], [-0.15, 7.14, 42.97], [4.73, 5.48, 42.0], [-0.95, 7.97, 40.68], [0.65, 6.29, 40.69], [3.16, 7.13, 40.69], [4.73, 5.48, 39.54], [4.02, 7.95, 38.39], [-0.85, 9.62, 38.39], [-0.15, 7.13, 38.39], [4.72, 5.47, 37.27], [-0.97, 8.0, 36.07], [0.65, 6.31, 36.08], [3.14, 7.15, 36.08], [4.7, 5.46, 34.96], [4.07, 7.94, 33.77], [-0.82, 9.65, 33.74], [-0.15, 7.18, 33.9], [4.51, 5.43, 32.71], [0.53, 4.64, 42.92], [2.31, 6.32, 42.92], [2.99, 3.83, 42.97], [1.25, 2.18, 42.0], [2.19, 4.67, 40.68], [3.79, 2.98, 40.69], [-0.32, 3.83, 40.69], [1.25, 2.17, 39.54], [0.54, 4.64, 38.39], [2.3, 6.31, 38.39], [2.99, 3.82, 38.39], [1.27, 2.14, 37.22], [2.21, 4.64, 36.07], [3.81, 2.96, 36.05], [-0.3, 3.81, 36.11], [1.25, 2.18, 34.71], [0.49, 4.65, 33.86], [2.22, 6.29, 33.84], [2.94, 3.84, 33.79], [1.35, 2.1, 32.35]], "largest_force_eV_per_A": 0.06}, "notes_on_the_results": {"warnings": ["TiNb₃O₆'s bare levels, and so the dipole, are those of its partly filled plane, and may be far from a real surface's. So may the line-up, where the crystals hardly bond.", "The joined cell has rearranged, moving an atom of O in TiNb₃O₆ by 1.6 Å, and another search could end elsewhere.", "The crystals have begun to react or mix, and the values include that. These atoms have lost at least half of their shortest bonds to their own crystal, and are bonded to the other: 1 O of TiNb₃O₆ (from Nb to V)."]}, "run_times": ["structure search with the learned potential PET-MAD and D3 (180 atoms): 363 s on 16 vCPUs (Intel Xeon).", "r²SCAN+rVV10 potentials and edges of a bulk crystal in our DFT code (20 atoms): 7 s on 16 vCPUs (AMD EPYC).", "HSE06 band edges of a bulk crystal in our DFT code (20 atoms): 40 s on 60 vCPUs (AMD EPYC).", "r²SCAN+rVV10 relaxation of a slab in our DFT code, 5 runs (60 to 180 atoms): 53 to 1,651 s each on 16 vCPUs (AMD EPYC, Intel Xeon).", "r²SCAN+rVV10 single point of a slab in our DFT code, 2 runs (180 atoms): 341 to 356 s each on 60 vCPUs (AMD EPYC).", "r²SCAN+rVV10 single point of a slab in our DFT code, 3 runs (60 to 120 atoms): 32 to 229 s each on 16 vCPUs (AMD EPYC, Intel Xeon)."]}